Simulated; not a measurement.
{"series": "Diffusion of Ir along the Σ3 (112)[1-10] symmetric tilt boundary of metals", "what_changes": "the host", "about": "These values are gathered from the members' own records, and the series may have further members that aren't given here. A pair of members is compared in the methods that have both. The methods disagree on it if two put it in opposite orders, each by more than any stated margin, and it's otherwise too close to tell if one is within that margin. Signs are counted likewise. A percentage is null where the mean size is within the margin. Agreement between methods doesn't show that they're right.", "quantities": [{"quantity": "activation energy in the easiest direction, in eV", "methods_and_checks": ["r²SCAN forms and saddles in the DFT code, from a learned potential's search, with the other methods as single points on those structures, scaled to their own lattices. They're at 0 K, with one defect in a small periodic cell. Each activation energy counts from the lowest state in its own cell, so a boundary that binds the mover can have a higher one than the crystal and still carry more. H, B, C, N and O were made to travel only as interstitials. This sort missed its lab check, of activation energies in metals. Differences between guests in one metal were off by 0.41 eV, or 148% of their measured size. Differences between metals' self-diffusion were off by 0.50 eV, or 54% of their measured size. Most guests' measurements are of the triple product, which includes segregation, and were compared with the route's top over the guest in the perfect crystal. The median of three of our higher-energy boundaries stood for a polycrystal. Each was taken in its easiest direction, though a real polycrystal needs the harder ones too."], "members": [{"member": "Cu (fcc)", "r²SCAN": 1.47, "PBEsol": 1.56, "RPBE": 1.29}, {"member": "Mo (bcc)", "r²SCAN": 3.82, "PBEsol": 3.73, "RPBE": 3.46}], "agreement": {"margin": 0.05, "all methods": {"on_each_member's_sign": {"agree": 2, "disagree": 0}, "on_each_pair's_order": {"agree": 1, "disagree": 0}}, "PBEsol against r²SCAN": {"on_each_member's_sign": {"agree": 2, "disagree": 0}, "on_each_pair's_order": {"agree": 1, "disagree": 0}, "mean_difference": 0.0, "mean_absolute_difference_as_percent_of_the_mean_size": 3.4, "mean_absolute_difference_in_changes_between_members_as_percent_of_their_mean_size": 7.7}, "RPBE against r²SCAN": {"on_each_member's_sign": {"agree": 2, "disagree": 0}, "on_each_pair's_order": {"agree": 1, "disagree": 0}, "mean_difference": -0.27, "mean_absolute_difference_as_percent_of_the_mean_size": 10.2, "mean_absolute_difference_in_changes_between_members_as_percent_of_their_mean_size": 7.7}}}, {"quantity": "segregation energy of the lowest state, in eV (negative where it's bound)", "methods_and_checks": ["r²SCAN forms and saddles in the DFT code, from a learned potential's search, with the other methods as single points on those structures, scaled to their own lattices. They're at 0 K, with one defect in a small periodic cell. Each activation energy counts from the lowest state in its own cell, so a boundary that binds the mover can have a higher one than the crystal and still carry more. H, B, C, N and O were made to travel only as interstitials. This sort missed its lab check, of activation energies in metals. Differences between guests in one metal were off by 0.41 eV, or 148% of their measured size. Differences between metals' self-diffusion were off by 0.50 eV, or 54% of their measured size. Most guests' measurements are of the triple product, which includes segregation, and were compared with the route's top over the guest in the perfect crystal. The median of three of our higher-energy boundaries stood for a polycrystal. Each was taken in its easiest direction, though a real polycrystal needs the harder ones too."], "members": [{"member": "Cu (fcc)", "r²SCAN": -0.08, "PBEsol": -0.09, "RPBE": -0.03}, {"member": "Mo (bcc)", "r²SCAN": -0.57, "PBEsol": -0.56, "RPBE": -0.54}], "agreement": {"margin": 0.05, "all methods": {"on_each_member's_sign": {"agree": 1, "disagree": 0, "too_close_to_tell": 1}, "on_each_pair's_order": {"agree": 1, "disagree": 0}}, "PBEsol against r²SCAN": {"on_each_member's_sign": {"agree": 2, "disagree": 0}, "on_each_pair's_order": {"agree": 1, "disagree": 0}, "mean_difference": 0.0, "mean_absolute_difference_as_percent_of_the_mean_size": 3.1, "mean_absolute_difference_in_changes_between_members_as_percent_of_their_mean_size": 4.1}, "RPBE against r²SCAN": {"on_each_member's_sign": {"agree": 1, "disagree": 0, "too_close_to_tell": 1}, "on_each_pair's_order": {"agree": 1, "disagree": 0}, "mean_difference": 0.04, "mean_absolute_difference_as_percent_of_the_mean_size": 12.3, "mean_absolute_difference_in_changes_between_members_as_percent_of_their_mean_size": 4.1}}}, {"quantity": "activation energy in the easiest direction less the perfect crystal's, in eV", "methods_and_checks": ["r²SCAN forms and saddles in the DFT code, from a learned potential's search, with the other methods as single points on those structures, scaled to their own lattices. They're at 0 K, with one defect in a small periodic cell. Each activation energy counts from the lowest state in its own cell, so a boundary that binds the mover can have a higher one than the crystal and still carry more. H, B, C, N and O were made to travel only as interstitials. This sort missed its lab check, of activation energies in metals. Differences between guests in one metal were off by 0.41 eV, or 148% of their measured size. Differences between metals' self-diffusion were off by 0.50 eV, or 54% of their measured size. Most guests' measurements are of the triple product, which includes segregation, and were compared with the route's top over the guest in the perfect crystal. The median of three of our higher-energy boundaries stood for a polycrystal. Each was taken in its easiest direction, though a real polycrystal needs the harder ones too."], "members": [{"member": "Cu (fcc)", "r²SCAN": -1.17, "PBEsol": -1.17, "RPBE": -1.06}, {"member": "Mo (bcc)", "r²SCAN": 0.04, "PBEsol": 0.11, "RPBE": 0.1}], "agreement": {"margin": 0.05, "all methods": {"on_each_member's_sign": {"agree": 1, "disagree": 0, "too_close_to_tell": 1}, "on_each_pair's_order": {"agree": 1, "disagree": 0}}, "PBEsol against r²SCAN": {"on_each_member's_sign": {"agree": 1, "disagree": 0, "too_close_to_tell": 1}, "on_each_pair's_order": {"agree": 1, "disagree": 0}, "mean_difference": 0.035, "mean_absolute_difference_as_percent_of_the_mean_size": 5.8, "mean_absolute_difference_in_changes_between_members_as_percent_of_their_mean_size": 5.8}, "RPBE against r²SCAN": {"on_each_member's_sign": {"agree": 1, "disagree": 0, "too_close_to_tell": 1}, "on_each_pair's_order": {"agree": 1, "disagree": 0}, "mean_difference": 0.085, "mean_absolute_difference_as_percent_of_the_mean_size": 14.0, "mean_absolute_difference_in_changes_between_members_as_percent_of_their_mean_size": 4.1}}}, {"quantity": "activation energy of that mover's dilute flux in the easiest direction less the perfect crystal's, in eV (with the segregation energy counted)", "methods_and_checks": ["r²SCAN forms and saddles in the DFT code, from a learned potential's search, with the other methods as single points on those structures, scaled to their own lattices. They're at 0 K, with one defect in a small periodic cell. Each activation energy counts from the lowest state in its own cell, so a boundary that binds the mover can have a higher one than the crystal and still carry more. H, B, C, N and O were made to travel only as interstitials. This sort missed its lab check, of activation energies in metals. Differences between guests in one metal were off by 0.41 eV, or 148% of their measured size. Differences between metals' self-diffusion were off by 0.50 eV, or 54% of their measured size. Most guests' measurements are of the triple product, which includes segregation, and were compared with the route's top over the guest in the perfect crystal. The median of three of our higher-energy boundaries stood for a polycrystal. Each was taken in its easiest direction, though a real polycrystal needs the harder ones too."], "members": [{"member": "Cu (fcc)", "r²SCAN": -1.25, "PBEsol": -1.26, "RPBE": -1.09}, {"member": "Mo (bcc)", "r²SCAN": -0.53, "PBEsol": -0.44, "RPBE": -0.45}], "agreement": {"margin": 0.05, "all methods": {"on_each_member's_sign": {"agree": 2, "disagree": 0}, "on_each_pair's_order": {"agree": 1, "disagree": 0}}, "PBEsol against r²SCAN": {"on_each_member's_sign": {"agree": 2, "disagree": 0}, "on_each_pair's_order": {"agree": 1, "disagree": 0}, "mean_difference": 0.04, "mean_absolute_difference_as_percent_of_the_mean_size": 5.6, "mean_absolute_difference_in_changes_between_members_as_percent_of_their_mean_size": 13.9}, "RPBE against r²SCAN": {"on_each_member's_sign": {"agree": 2, "disagree": 0}, "on_each_pair's_order": {"agree": 1, "disagree": 0}, "mean_difference": 0.12, "mean_absolute_difference_as_percent_of_the_mean_size": 13.5, "mean_absolute_difference_in_changes_between_members_as_percent_of_their_mean_size": 11.1}}}]}